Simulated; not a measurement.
{"property": "segregation of a dopant, solute or vacancy to a planar fault", "host": "Ru", "host_structure": "hcp", "fault": "coherent twin boundary on (1 0 -1 1)", "guest": "Sc on a site of Ru", "series": ["Guests on sites of Ru at the coherent twin boundary on (1 0 -1 1) in hcp Ru"], "definition": "A segregation energy is that of the cell with the guest at a site, less that with it at the reference, 8.4 Å from the fault's middle. A negative one means that the fault binds the guest. The crystal is mirrored across the boundary.", "method": "r²SCAN, with plane waves and PAW, in a fixed periodic cell of 252 sites, in which the faults lie 19 Å apart and the guest 9.7 Å from its images. The learned potential PET-MAD, which knows no charge, relaxed 15 starts, with the guest or its neighbours pushed off each site. r²SCAN relaxed every atom, from each ideal site, keeping each start's symmetry. The plane waves faded out smoothly about a cutoff of 450 eV, with Gaussian smearing of 0.2 eV, and energies are taken to zero width. It was relaxed on 4×3×1 k-points, and its energy is on 7×6×1 (generalised). The DFT code's search for lower electronic states ran on each final structure, on the coarser mesh, and included magnetic ones. PBEsol and RPBE repeated the main sites as single points on r²SCAN's structures, at 360 and 360 eV. The structures were scaled by 0.996 for PBEsol and 1.011 for RPBE, which brings the pure host to that functional's own volume. There is no spin–orbit coupling, and no vibration or temperature. Neighbours are listed out to 3.22 Å, or to 1.22 times the nearest one's distance if that is more.", "known_errors": "These segregation energies haven't been checked against measurements. Wider or longer cells, or denser k-meshes, moved the energies of ten substitutional solutes in nonmagnetic elemental metals by 0.005 eV (5%) on average, and at most by 0.02. Larger cells weren't tried in compounds. A search with three times the starts and no symmetry changed one of 13 cases drawn at random, none of them an interstitial, by over 0.01 eV. That was Ni in TiN, by 0.06, which can leave its site in several directions. A metal's expansion is an estimate, corrected by the finer mesh's stress and a guessed stiffness, and can differ by 0.05 Å from its relaxed structure's.", "doubts": ["Some of these results are doubtful; see the notes after them."], "segregation_energy_on_the_tighter_site_in_the_fault's_middle_plane_eV": {"r2SCAN": 0.123, "PBEsol": 0.115, "RPBE": 0.137}, "agreement": "The methods agree on the sign. They span 0.022, or 18% of their mean size.", "lowest_site_near_the_fault": {"height_ang": 0.0, "segregation_energy_eV": {"r2SCAN": -0.455, "PBEsol": -0.467, "RPBE": -0.441}}, "sites": [{"height_ang": 0.0, "segregation_energy_eV": {"r2SCAN": 0.123, "PBEsol": 0.115, "RPBE": 0.137}, "r2SCAN": {"without_the_guest": {"neighbours_ang": "2 Ru at 2.526, 4 Ru at 2.610, 2 Ru at 2.617, 1 Ru at 2.623, 2 Ru at 2.704", "bader_charge_e": 0.0}, "neighbours_ang": "2 Ru at 2.586, 7 Ru at 2.680, 2 Ru at 2.737", "move_off_the_site_ang": 0.01, "bader_charge_e": 1.46, "segregation_on_the_coarser_mesh_eV": 0.096}}, {"height_ang": 0.0, "segregation_energy_eV": {"r2SCAN": -0.455, "PBEsol": -0.467, "RPBE": -0.441}, "r2SCAN": {"without_the_guest": {"neighbours_ang": "2 Ru at 2.617, 1 Ru at 2.623, 2 Ru at 2.704, 4 Ru at 2.726, 4 Ru at 2.886", "bader_charge_e": 0.0}, "neighbours_ang": "2 Ru at 2.662, 1 Ru at 2.669, 2 Ru at 2.762, 4 Ru at 2.795, 4 Ru at 2.923", "move_off_the_site_ang": 0.01, "bader_charge_e": 1.52, "segregation_on_the_coarser_mesh_eV": -0.485}}, {"height_ang": -1.89, "segregation_energy_eV": {"r2SCAN": -0.078}, "r2SCAN": {"without_the_guest": {"neighbours_ang": "3 Ru at 2.609, 1 Ru at 2.675, 2 Ru at 2.685, 2 Ru at 2.704, 2 Ru at 2.716, 2 Ru at 2.726", "bader_charge_e": -0.01}, "neighbours_ang": "1 Ru at 2.625, 2 Ru at 2.684, 2 Ru at 2.719, 1 Ru at 2.741, 2 Ru at 2.759, 2 Ru at 2.790, 2 Ru at 2.796", "move_off_the_site_ang": 0.09, "bader_charge_e": 1.5, "segregation_on_the_coarser_mesh_eV": -0.108}}, {"height_ang": -8.07, "segregation_energy_eV": {"r2SCAN": 0.029}, "r2SCAN": {"without_the_guest": {"neighbours_ang": "6 Ru at 2.642, 6 Ru at 2.705", "bader_charge_e": 0.0}, "neighbours_ang": "5 Ru at 2.704, 1 Ru at 2.712, 4 Ru at 2.753, 2 Ru at 2.757", "move_off_the_site_ang": 0.0, "bader_charge_e": 1.5, "segregation_on_the_coarser_mesh_eV": 0.024}}, {"height_ang": -8.41, "role": "the reference", "stands_at_eV": 0.0, "r2SCAN": {"without_the_guest": {"neighbours_ang": "6 Ru at 2.643, 4 Ru at 2.702, 2 Ru at 2.705", "bader_charge_e": 0.0}, "neighbours_ang": "3 Ru at 2.702, 3 Ru at 2.708, 4 Ru at 2.752, 2 Ru at 2.759", "move_off_the_site_ang": 0.0, "bader_charge_e": 1.5}}], "relaxation_volume_at_the_reference_from_the_cell's_pressure_r2SCAN_ang3": 5.0, "clean_fault_r2SCAN": {"energy_mJ_per_m2": 589, "expansion_along_the_normal_ang": 0.06, "volume_for_each_site_ang3": 13.55}, "perfect_crystal_r2SCAN": {"space_group": "P6_3/mmc (194)", "unstrained_cell_to_which_the_indices_refer": {"a_ang": 2.704, "b_ang": 2.704, "c_ang": 4.263, "alpha": 90.0, "beta": 90.0, "gamma": 120.0}, "bulk_modulus_at_fixed_shape_and_sites_GPa": 338}, "structures_r2SCAN": {"about": "The atoms are those nearest the guest, in Å from it, with z along the fault's normal.", "cell_ang": [[0.0, -9.727, 0.0], [9.465, 4.864, 0.0], [0.0, 0.0, 37.078]], "at_a_height_of_0.0_ang": ["Sc 0.000 0.000 0.000", "Ru 0.000 -1.136 -2.323", "Ru 0.000 -1.136 2.323", "Ru 1.360 -2.308 0.000", "Ru -1.360 -2.308 0.000", "Ru 0.000 2.680 0.000", "Ru 1.402 1.203 -1.942", "Ru 1.402 1.203 1.942", "Ru -1.402 1.203 -1.942", "Ru -1.402 1.203 1.942", "Ru 2.737 -0.020 0.000", "Ru -2.737 -0.020 0.000", "Ru 2.693 -1.102 -2.276", "Ru 2.693 -1.102 2.276", "Ru -2.693 -1.102 -2.276", "Ru -2.693 -1.102 2.276", "Ru -2.693 2.584 0.000", "Ru 2.693 2.584 0.000", "Ru 0.000 -3.674 -1.869", "Ru 0.000 -3.674 1.869", "Ru 1.354 0.012 -4.309", "Ru 1.354 0.012 4.309", "Ru -1.354 0.012 -4.309", "Ru -1.354 0.012 4.309", "Ru 0.000 2.269 -3.969", "Ru 0.000 2.269 3.969", "Ru -1.352 3.766 -2.278", "Ru -1.352 3.766 2.278", "Ru 1.352 3.766 -2.278", "Ru 1.352 3.766 2.278"], "at_the_reference": ["Sc 0.000 0.000 0.000", "Ru 1.377 2.296 0.358", "Ru -1.377 2.296 0.358", "Ru 0.000 -2.683 0.338", "Ru -1.376 -1.533 -1.757", "Ru 1.376 -1.533 -1.757", "Ru 0.000 1.155 2.453", "Ru 2.751 -0.001 0.007", "Ru -2.751 -0.001 0.007", "Ru -1.381 -1.136 2.092", "Ru 1.381 -1.136 2.092", "Ru 1.372 1.144 -2.102", "Ru -1.372 1.144 -2.102", "Ru -2.691 -2.601 0.339", "Ru 2.691 -2.601 0.339", "Ru 0.000 3.358 -1.706", "Ru 2.693 1.120 2.391", "Ru -2.693 1.120 2.391", "Ru 0.000 -0.372 -3.755", "Ru 0.000 3.730 2.043", "Ru 0.000 -3.727 -2.051", "Ru -1.356 -3.747 2.399", "Ru 1.356 -3.747 2.399", "Ru 1.354 0.000 4.454", "Ru -1.354 0.000 4.454", "Ru 4.060 2.255 0.347", "Ru -4.060 2.255 0.347", "Ru 2.702 3.386 -1.714", "Ru -4.061 -1.499 -1.719", "Ru 4.061 -1.499 -1.719"]}, "notes_on_the_results": {"doubts": ["The two farthest sites differ by 0.029 eV, or 6% of the largest energy near the fault, so the reference is that uncertain."]}, "run_times": ["r²SCAN relaxation of the perfect crystal, in the DFT code (2 atoms): 19 s on 8 vCPUs (AMD EPYC).", "a search of a boundary's structures on the learned potential PET-MAD (36 atoms): 39 s on 16 vCPUs (Intel Xeon).", "r²SCAN relaxation of a fault, with single points of it and of the perfect crystal, in the DFT code (36 atoms): 875 s on 16 vCPUs (AMD EPYC).", "a search of a guest's sites and forms on the learned potential PET-MAD (252 atoms): 102 s on 16 vCPUs (AMD EPYC).", "r²SCAN runs of the wide cell without a guest, in the DFT code, 2 runs (252 atoms): 645 to 3,319 s each on 16 vCPUs (Intel Xeon).", "r²SCAN relaxation and single point of a guest at one site, in the DFT code, 5 runs (252 atoms): 2,387 to 6,640 s each on 32 vCPUs (AMD EPYC, AMD EPYC 9755, Intel Xeon).", "PBEsol search for the perfect crystal's volume, in the DFT code (2 atoms): 7 s on 8 vCPUs (AMD EPYC).", "PBEsol single points on r²SCAN's structures, in the DFT code, 3 runs (252 atoms): 3,424 to 4,790 s each on 32 vCPUs (AMD EPYC 9755).", "RPBE search for the perfect crystal's volume, in the DFT code (2 atoms): 9 s on 8 vCPUs (AMD EPYC).", "RPBE single points on r²SCAN's structures, in the DFT code, 3 runs (252 atoms): 1,163 to 2,280 s each on 32 vCPUs (AMD EPYC 9755, Intel Xeon)."]}